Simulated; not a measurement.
{"formula": "Sr2AuO2F", "space_group": "R-3m", "property": "band gap", "method": {"name": "HSE06, without phonons or spin–orbit coupling, but for the values that name the coupling", "program": "dft", "known_error": "In our tests on 150 semiconductors to which it gave 1 to 4 eV, HSE06 missed the measured gap by 0.3 eV on average, and was up to about 1 eV too narrow in ionic ones."}, "notes": ["The change that spin–orbit coupling makes to the gap is from HSE06 made self-consistent with it.", "In our tests on 16 gaps under 4 eV, HSE06 with the coupling was 0.2 eV narrower than measured on average, and it can be 1 eV narrower in an ionic crystal.", "Coordinates of k are in the reciprocal axes of the conventional cell."], "values": {"band_gap_eV": 3.89, "gap_type": "indirect, but nearly direct", "valence_top_at": "zone-boundary point k = (0.5, 0, 0.5)", "conduction_bottom_at": "zone-boundary point k = (0, 0.5, 1)", "least_direct_gap_eV": 3.91, "least_direct_gap_at": "zone-boundary point k = (0, 0.5, 1)", "band_gap_with_spin_orbit_eV": 3.72, "least_direct_gap_with_spin_orbit_eV": 3.74}, "structure": {"cell": {"a": 3.995, "c": 24.857}, "sites": [["Sr", "6c", 0, 0, 0.2292], ["Au", "3a", 0, 0, 0], ["O", "6c", 0, 0, 0.0807], ["F", "3b", 0, 0, 0.5]], "relaxed_in": "r²SCAN", "starting_structure": "a guess, made by putting other elements into a structure that a learned potential had relaxed, and scaling its cell"}, "ground_state": {"method": "r²SCAN", "program": "dft", "energy_above_hull_meV_per_atom": 84, "band_gap_eV": 2.96, "band_gap_with_spin_orbit_eV": 2.8, "magnetic_order": "none"}, "run_times": {"this_property": ["HSE06 single point with band energies, 2 runs (6 atoms): 12 s (100 k-points, bands at 2 k-points) and 14 s (49 k-points, bands at 3 k-points) on 16 vCPUs (AMD EPYC).", "HSE06+SOC single point with band energies (6 atoms, 49 k-points, bands at 3 k-points): 40 s on 16 vCPUs (AMD EPYC).", "Together these used 18 vCPU-minutes."]}}